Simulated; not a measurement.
{"formula": "Ba2GeTe5", "space_group": "Pnma", "property": "orbital make-up of the electronic states", "method": {"name": "r²SCAN+rVV10, with Löwdin's projections of the states", "program": "our DFT code", "known_error": "In our tests on 61 crystals, our DFT code and VASP agreed within 0.05 eV on a centre and 1 point on a share nine times in ten, but another choice of orbitals often changes a share by 10 to 60% of itself, and typically moves a centre by 0.1 eV, or by 0.3 for an early metal's d and 0.7 for a metal's p."}, "notes": ["Our DFT code projects the states on free atoms' orbitals, made orthogonal by Löwdin's method, and our own script averages over energy, so counts and shares are approximate.", "A shell's centre is the mean energy of the middle 80% of its filled states, over all its element's atoms, and its marks are the means around their 10% and 90% points. Its count includes its share of the bonds, so a formally empty shell has one too.", "Energies are from the Fermi level, and states are counted down to −17 eV. A shell may have gaps between its marks, so its centre is a mean and needn't be a level. Weight in a distant band can pull a mark far out, and the centre too.", "Densities of states are of both spins, and are converged to about 5%, except beside narrow peaks and in dips. Those at the Fermi level are averaged over about 0.1 eV, so beside a steep edge they take in its tail.", "The rest of the states lies in shells that aren't named, such as most elements' outer s, or in no orbital, as between the atoms. Most metals' empty p shells aren't projected on, so their neighbours' counts and shares take in part of that weight.", "The empty d shell of Ba is projected on for the shares, and not for the counts.", "The d shell of Ba is wide enough to take in part of the neighbours' states, so its weight at the Fermi level can be too high.", "These states are calculated without spin–orbit coupling, which would split Ba 5p and Te 5p."], "caution": "The crystal's structure or ground state is in some doubt; see the notes after the results.", "values": {"filled_shells": {"Ba 5p": {"electrons_per_atom": 6.0, "centre_eV": -14.0, "lower_mark_eV": -14.2, "upper_mark_eV": -13.4}, "Ge 4s": {"electrons_per_atom": 1.5, "centre_eV": -10.1, "lower_mark_eV": -13.4, "upper_mark_eV": -6.9}, "Ge 4p": {"electrons_per_atom": 2.4, "centre_eV": null, "lower_mark_eV": null, "upper_mark_eV": -2.9}, "Te 5s": {"electrons_per_atom": 1.8, "centre_eV": -11.49, "lower_mark_eV": -13.2, "upper_mark_eV": -8.2}, "Te 5p": {"electrons_per_atom": 4.6, "centre_eV": -2.96, "lower_mark_eV": -5.5, "upper_mark_eV": -1.6}}, "states_at_the_fermi_level_per_eV_per_atom": 0.13, "mean_states_per_eV_per_atom_in_ranges_from_the_fermi_level": {"−1.5 to 0 eV": 0.17, "−0.3 to 0 eV": 0.049, "0 to 0.3 eV": 0.43, "0 to 1.5 eV": 0.34}, "shares_at_the_fermi_level_percent": {"Te 5p": 61, "Ge 4s": 20, "Ba 5d": 9, "Ge 4p": 4, "Te 5s": 2, "the rest": 5}, "states_at_the_fermi_level_per_eV_per_atom_of_its_element": {"Ba 5d": 0.046, "Ge 4s": 0.21, "Ge 4p": 0.043, "Te 5s": 0.004, "Te 5p": 0.13}}, "structure": {"cell": {"a": 6.809, "b": 23.902, "c": 6.974}, "sites": [["Ba", "8d", 0.007, 0.101, 0.0128], ["Ge", "4c", 0.3991, 0.25, 0.0966], ["Te", "4c", 0.0085, 0.25, 0.0393], ["Te", "8d", 0.0086, 0.1519, 0.5189], ["Te", "8d", 0.1449, 0.0037, 0.6429]], "relaxed_in": "r²SCAN+rVV10", "starting_structure": "a guess, made by putting other elements into another crystal's structure, and relaxing or resizing it with learned potentials"}, "ground_state": {"method": "r²SCAN+rVV10", "program": "our DFT code", "energy_above_hull_meV_per_atom": 0, "magnetic_order": "none"}, "notes_on_the_results": {"notes": ["Part of Ge 4p lies far down, among the s bands, which pull its lower mark down to −11.8 eV, and can pull its centre too, which comes out at −5.54 eV, so neither is given as a value.", "Within 1.5 eV of the Fermi level the density of states, per eV and atom and averaged over about 0.1 eV, is highest (1.09) at the lower end of that range. Within 1.5 eV of the Fermi level it is lowest (0.049) at −0.20 eV.", "The remaining notes are on the crystal's structure and ground state.", "The ground state's bands, in r²SCAN+rVV10, touch or overlap only slightly, and that functional can close a real gap."]}, "run_times": {"this_property": ["Our DFT code, r²SCAN+rVV10 single point with density of states, 2 runs (32 atoms, 75 k-points, 300-point k-mesh for the density of states): 4.6 to 5.1 min each on 16 vCPUs (AMD EPYC).", "Of these, the runs added for the analysis of the shells (methods run: r²SCAN+rVV10) used 74 vCPU-minutes.", "Of these, the runs added for the analysis of the Fermi level (methods run: r²SCAN+rVV10) used 82 vCPU-minutes.", "A calculation may also rest on runs that weren't added for it."]}}